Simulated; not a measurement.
{"subject": "a clean grain boundary", "material": "MoP (WC type)", "boundary": "(32-54) twin boundary", "method": "Plane-wave PAW DFT in our DFT code, at 0 K, without vibrations or spin–orbit coupling. The cell is a periodic bicrystal of 96 atoms, with two equivalent boundaries about 12 Å apart. r²SCAN relaxed its atoms (to 0.01 eV/Å, from a shaken start in place of the program's test for saddles) and its third vector, with the other two held at r²SCAN's bulk lattice. The boundary's energy is the bicrystal's excess over the perfect crystal, on the same k-points in the plane. The work of separation is the energy to part one boundary into two faces in the same repeat, so it has no plastic work and no larger reconstruction. The faces are as the cut leaves them, and may keep part of the boundary. r²SCAN relaxed the faces on a coarser mesh, and their energy is on the bicrystal's. The values in PBEsol and RPBE are single points on r²SCAN's structures, scaled evenly to each method's own bulk volume. The bicrystal's mesh has 60 k-points, a Gaussian smearing of 0.15 eV is extrapolated to none, and the smooth cutoff's middle is 450 eV in r²SCAN, 450 eV in PBEsol and 450 eV in RPBE. The search for lower electronic states was on for these energies.", "search": "Potentials only proposed the structures. 561 trials, many with annealing, varied the grains' slide and the boundary's number of atoms, in repeats of up to 2 coincidence cells, at the crystal's own composition. Most ran on the learned potential NEP89, and the learned potential PET-MAD ranked the best. The first two searches, which were independent, ended on the same energy. r²SCAN relaxed 6 candidates, and this is the lowest that ended soundly, or the simplest within 0.003 J/m² plus 0.7% of it. The cut is the weakest that the potential found among 88 flat and wavy ones, with the two weakest compared in r²SCAN.", "lab_check": "Our energies of conducting compounds' boundaries have no lab check, as we found no usable measurement.", "our_tests": "These are of samples from all our crystals. Of 62 boundaries searched again, about three times as long and from other seeds, 4 fell by 3 to 5% in energy and no other by over 1%. In 30, grains 1.7 times as thick changed the energy by 1.3% on average (at most 6.5%), and the excess volume by 0.03 Å (10% of its mean). Relaxing 13 again, with no symmetry and the program's own tolerances and test for saddles, left 12 within 0.5%, while one grain of the other transformed. On six, VASP's r²SCAN was within 3% of our DFT code's in the work of separation, and in the energy within 4%, or 0.003 J/m² for a twin of 0.02.", "doubts": ["Its work of separation is an upper bound, as a larger repeat or a further search may find a weaker cut."], "geometry": {"relation": "The upper grain is the lower one turned by 180° about the boundary's normal.", "disorientation_deg": 89, "lower_grain's_directions": {"x": "[-24-2-3]"}, "r²SCAN_lattice_constants_A": [3.235, 3.235, 3.181], "in_series": ["twins by 180° about the boundary's normal"]}, "boundary_energy_J_m2": {"r²SCAN": 1.841, "PBEsol": 1.824, "RPBE": 1.638}, "work_of_separation_J_m2": {"r²SCAN": 2.67, "PBEsol": 3.09, "RPBE": 2.17}, "agreement": "The methods agree on the sign of the boundary's energy, and span 11% of r²SCAN's value. The methods agree on the sign of the work of separation, and span 34% of r²SCAN's value.", "r²SCAN_plain_faces": {"about": "r²SCAN relaxed the perfect crystal's slab, 14 Å thick or more and in its smallest repeat, at the flat cut on this plane that the potential found weakest. Where the grains' planes differ, it's the mean of their two slabs. The work to those faces is the work of that cleaving less the boundary's energy.", "work_of_cleaving_the_perfect_crystal_J_m2": 4.51, "work_of_separation_to_those_faces_J_m2": 2.67}, "r²SCAN_form": {"about": "A bond joins unlike atoms within 3.07 Å, so any between like atoms go uncounted. An atom is disturbed if its nearest shells, of twelve or more atoms, lie, as a root mean square, over a tenth of the shortest bond from their places in either grain. A hole's radius is the distance from its middle to the nearest nucleus. Counts are for one boundary.", "excess_volume_A3_per_A2": 0.29, "repeat_in_coincidence_cells": 1, "repeat's_area_A2": 57.7, "the_boundary's_plane_is": "no mirror or glide plane", "disturbed_atoms_per_nm2": 34.7, "net_bonds_missing_per_nm2": 10.4, "bonds_cut_in_separation_per_nm2": 17.3, "shortest_distances_A": {"bicrystal": {"Mo–Mo": 2.82, "Mo–P": 2.34, "P–P": 2.13}, "bulk": {"Mo–Mo": 3.18, "Mo–P": 2.45, "P–P": 3.18}}, "roomiest_hole's_radius_A": {"bicrystal": 2.3, "bulk": 2.03}}, "r²SCAN_sites": {"about": "The 12 most disturbed of the boundary's unlike sites, and then the bulk's.", "columns": ["element", "height_over_the_boundary_A", "in_each_repeat", "bonds", "shortest_bond_A", "mean_bond_A", "voronoi_volume_A3", "bader_charge_e"], "rows": [["P", -0.5, 1, 4, 2.38, 2.43, 15.0, -0.51], ["Mo", 0.51, 1, 5, 2.34, 2.48, 15.4, 0.67], ["Mo", -0.63, 1, 5, 2.36, 2.46, 15.3, 0.69], ["Mo", -0.97, 1, 5, 2.41, 2.45, 15.5, 0.78], ["P", -0.62, 1, 6, 2.41, 2.56, 15.6, -0.75], ["Mo", 0.74, 1, 5, 2.37, 2.47, 16.4, 0.81], ["P", 1.03, 1, 4, 2.39, 2.49, 16.5, -0.59], ["P", 0.42, 1, 6, 2.37, 2.51, 14.8, -0.77], ["Mo", -1.55, 1, 5, 2.37, 2.43, 15.3, 0.73], ["Mo", 1.55, 1, 6, 2.38, 2.45, 14.2, 0.78], ["P", 1.51, 1, 6, 2.39, 2.44, 13.6, -0.85], ["P", -1.1, 1, 6, 2.4, 2.51, 15.9, -0.9], ["Mo", "bulk", null, 6, 2.45, 2.45, 14.4, 0.81], ["P", "bulk", null, 6, 2.45, 2.45, 14.4, -0.81]]}, "r²SCAN_other_forms": [{"repeat_in_coincidence_cells": 2, "boundary_energy_J_m2": 1.922, "excess_volume_A3_per_A2": 0.33}, {"repeat_in_coincidence_cells": 1, "boundary_energy_J_m2": 1.931, "excess_volume_A3_per_A2": 0.34}], "r²SCAN_structure": {"about": "The relaxed bicrystal, in Cartesian Å. One boundary lies at z = 12.29, and the other at about 0.", "cell": [[7.21, 0.0, 0.0], [-2.807, 8.0, 0.0], [0.0, 0.0, 24.573]], "atoms": ["P 3.52 6.41 0.42", "Mo 1.33 7.55 0.51", "Mo 4.02 4.12 0.74", "P -1.05 3.04 1.03", "P -0.91 7.48 1.51", "Mo 6.93 0.48 1.55", "Mo -0.20 5.15 1.78", "P 1.90 3.92 1.88", "Mo 2.59 1.62 2.37", "P 4.75 0.48 2.57", "Mo 2.66 6.12 2.84", "P 4.81 4.94 2.95", "Mo 5.53 2.64 3.35", "P 0.50 1.48 3.56", "Mo -1.63 7.12 3.85", "P 0.52 5.99 4.00", "Mo 1.22 3.68 4.34", "P 3.36 2.52 4.51", "Mo 4.05 0.18 4.86", "P 3.41 7.00 5.00", "Mo 4.13 4.67 5.34", "P -0.93 3.52 5.52", "Mo -0.24 1.19 5.85", "P 1.90 0.02 6.01", "Mo -0.19 5.70 6.34", "P 1.97 4.53 6.52", "Mo 2.66 2.21 6.84", "P 4.81 1.04 7.02", "Mo 2.72 6.71 7.33", "P 4.88 5.55 7.50", "Mo 5.57 3.23 7.85", "P 0.51 2.08 8.02", "Mo -1.59 7.76 8.34", "P 0.56 6.58 8.48", "Mo 1.27 4.24 8.87", "P 3.41 3.07 9.03", "Mo 4.13 0.75 9.34", "P 3.46 7.63 9.46", "Mo 4.10 5.25 9.79", "P -0.90 4.10 10.08", "Mo -0.24 1.81 10.38", "P 1.97 0.68 10.51", "Mo -0.11 6.35 10.74", "P 1.89 5.10 11.19", "Mo 2.69 2.83 11.32", "Mo 2.64 7.36 11.65", "P 4.89 1.90 11.66", "P 4.89 6.33 11.78", "P 0.89 1.59 12.70", "Mo 3.07 0.45 12.79", "Mo 0.38 3.88 13.02", "P 5.46 4.96 13.32", "P 5.31 0.52 13.80", "Mo -2.53 7.52 13.84", "Mo 4.60 2.85 14.06", "P 2.51 4.08 14.17", "Mo 1.81 6.38 14.65", "P -0.34 7.52 14.85", "Mo 1.75 1.88 15.13", "P -0.41 3.06 15.24", "Mo -1.12 5.36 15.64", "P 3.90 6.52 15.85", "Mo 6.03 0.88 16.14", "P 3.88 2.01 16.29", "Mo 3.18 4.32 16.63", "P 1.05 5.48 16.79", "Mo 0.35 7.82 17.14", "P 1.00 1.00 17.29", "Mo 0.27 3.33 17.63", "P 5.33 4.48 17.80", "Mo 4.65 6.81 18.14", "P 2.50 7.98 18.30", "Mo 4.59 2.30 18.63", "P 2.44 3.47 18.80", "Mo 1.75 5.79 19.12", "P -0.40 6.96 19.30", "Mo 1.68 1.29 19.62", "P -0.48 2.45 19.79", "Mo -1.16 4.77 20.13", "P 3.90 5.92 20.30", "Mo 5.99 0.24 20.63", "P 3.84 1.42 20.77", "Mo 3.13 3.76 21.16", "P 1.00 4.93 21.32", "Mo 0.27 7.25 21.62", "P 0.94 0.37 21.75", "Mo 0.30 2.75 22.08", "P 5.31 3.90 22.37", "Mo 4.64 6.19 22.66", "P 2.43 7.32 22.80", "Mo 4.51 1.65 23.03", "P 2.51 2.90 23.47", "Mo 1.71 5.17 23.60", "Mo 1.77 0.64 23.94", "P -0.49 6.10 23.95", "P -0.49 1.67 24.07"]}, "notes_on_the_results": {"doubts": ["In r²SCAN and RPBE the cleaved cell is spin-polarised."]}, "run_times": ["search for the boundary's low forms, on the learned potential NEP89 (in LAMMPS) and the learned potential PET-MAD, 2 runs: 485 to 611 s each on 16 vCPUs (AMD EPYC).", "r²SCAN relaxation of the bulk, in our DFT code (2 atoms): 25 s on 16 vCPUs (AMD EPYC).", "r²SCAN relaxation of one form of the boundary, with single points of it and of the perfect crystal, in our DFT code, 3 runs (92 to 96 atoms): 310 to 725 s each on 16 vCPUs (AMD EPYC, Intel Xeon).", "r²SCAN relaxation of one form of the boundary, with single points of it and of the perfect crystal, in our DFT code, 3 runs (188 to 196 atoms): 456 to 639 s each on 32 vCPUs (AMD EPYC, Intel Xeon).", "r²SCAN single points of the bicrystal and the perfect crystal, in our DFT code (96 atoms): 1,009 s on 16 vCPUs (Intel Xeon).", "search for the weakest cut, on the learned potential PET-MAD (96 atoms): 81 s on 16 vCPUs (Intel Xeon).", "r²SCAN relaxation and single point of the cleaved cell, in our DFT code, 2 runs (96 atoms): 3,450 to 5,736 s each on 32 vCPUs (AMD EPYC, Intel Xeon).", "PBEsol relaxation of the bulk, in our DFT code (2 atoms): 21 s on 16 vCPUs (AMD EPYC).", "PBEsol single points of the bicrystal and the perfect crystal, in our DFT code (96 atoms): 30 s on one H100.", "PBEsol single point of the cleaved cell, in our DFT code (96 atoms): 27 s on one H100.", "RPBE relaxation of the bulk, in our DFT code (2 atoms): 25 s on 16 vCPUs (AMD EPYC).", "RPBE single points of the bicrystal and the perfect crystal, in our DFT code (96 atoms): 23 s on one H100.", "RPBE single point of the cleaved cell, in our DFT code (96 atoms): 45 s on one H100.", "r²SCAN single points of the bicrystal and the perfect crystal, in our DFT code, 2 runs (92 to 196 atoms): 34 to 91 s each on one H100.", "search for the perfect crystal's weakest flat cut, on the learned potential PET-MAD (58 atoms): 41 s on 8 vCPUs (AMD EPYC).", "r²SCAN relaxation and single point of the cleaved cell, in our DFT code (58 atoms): 127 s on one H100."]}